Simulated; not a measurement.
{"reaction": "ScCp2Cl + AlCl3 → ScCpCl2 + AlCpCl2", "what": "Exchange of ligands in the gas: Cp on Sc changes places with Cl on the Al of AlCl3.", "abbreviations": {"Cp": "cyclopentadienyl, C5H5"}, "about": "One reaction of two uncharged molecules in the gas. The first is a precursor for atomic layer or chemical vapour deposition, a fragment of one or the product of its earlier exchanges, and the other a co-reactant, etchant, by-product or radical that it may meet. Such reactions run where doses overlap, and are only analogues of those on a surface. The reaction was listed by rule, so the same pair may react faster in another way, and its molecules may never have been made. Each is taken as a monomer, though some, such as BH3 and many of Al's, dimerise. Formulas show which atoms are joined, and no multiple bonds.", "method": {"program": "PySCF 2.15.1, in Gaussian basis sets with density fitting. Elements beyond Kr have scalar-relativistic core potentials, and lighter ones no relativity.", "search": "The learned potential OrbMol-v2 searched each molecule's shapes, conformers and spins. It sought the path from random guesses with the bonds half made, and by drawing the free molecules together, and followed each saddle down on both sides. Isomers of one complex are taken to interconvert freely.", "structures": "The lowest few forms of each molecule and the lowest path's saddles were relaxed in ωB97X-D3(BJ), in def2-TZVP with def2-SVP on C and H. So were that path's intermediates, and the reactants' complex and the deepest one where the potential binds them by over 34 kJ/mol, in one whole spin. That functional also gave the harmonic vibrations (by finite differences), the dipoles, the Mayer bond orders and the Hirshfeld charges, whose free atoms are spherical, spin-restricted Hartree–Fock ones.", "energies": "Single points on those structures in def2-TZVPD, with no counterpoise correction. ωB97M-V is the main method, and each molecule has the spin that is lowest in it. Open shells are unrestricted, and so is a singlet saddle, pair's complex or molecule with a partly filled d shell, where ωB97X-D3(BJ) finds that lower. Those states were tested for stability only in that functional, from which the others start. The d⁰ molecules of Cr, Ru and Os were tested too, unless a doubt says otherwise, but are taken as open shells only where all four functionals prefer that by 8 kJ/mol or more, since exact exchange favours it. Other singlet molecules are restricted and untested. r²SCAN has no exact exchange, and usually puts barriers too low. Spin–orbit coupling is left out, but for the levels of free O, OH and halogen atoms, which are from separate first-order PBE0 runs in our DFT code.", "thermal_terms": "Ideal gases at 1 bar, of rigid rotors with unscaled harmonic vibrations, each in one conformer. The entropy of modes under about 100 cm⁻¹ is damped by Grimme's formula. All the methods share these terms.", "rates": "Transition-state theory from the free reactants over each saddle, with Eckart's tunnelling. That is in series with their meeting, as hard spheres 5 Å across, and with the products' parting, by detailed balance with such a meeting (or for a single product, with its falling apart at kT/h). They're forward rates, in the limit of high pressure, with any complex in a steady state. An error of 10 kJ/mol changes one eightfold at 300 °C. The shared entropies' error can be tenfold too, and isn't in the spread."}, "known_errors": ["Against measurements on small molecules, ωB97M-V missed three of our five marks. Its reaction enthalpies are off by 7 kJ/mol on average (8%) in 27 cases with no transition metal, which passed, and by 20 (24%) in 14 with one, which missed. Its 16 rates of abstraction are off threefold on average, which passed. Its 12 other rates are off twentyfold, and their changes between like cases by 106%, which missed. The worst are its only two of transition metals: Ti(NMe2)4 with NH3 is ten million times too slow, for no known reason, and Fe(CO)4 with H2, which changes spin, 20,000 times too fast. Its 20 activation energies are off by 7 kJ/mol (42%), which missed. In that order CCSD(T), which lacks that Ti case, is off by 6%, 16%, elevenfold, eightfold and 21%. Four more cases have no calculated rate. Nearly all the rates are of silanes and germanes, and none is of Mo, W, Ru, Rh or Ir, nor of an exchange between centres, a silylation, an addition to an oxo or a transfer of O.", "In 47 random cases with a rate, most of them small, a separate search from other random starts gave one over ten times higher in 1 (2%), by 300,000 times, and over ten times lower in 2.", "DFT refines only the potential's lowest saddle for a stage, unless that fails. "], "molecules": {"ScCp2Cl": {"spin": "singlet", "reacting_bonds": ["Sc–C 2.44 Å, order 0.37; summed over that group's 5 donor atoms, 1.82"], "charges_e": ["Sc +0.44"], "dipole_D": 3.62, "symmetry_number": 1}, "AlCl3": {"spin": "singlet", "reacting_bonds": ["Al–Cl 2.07 Å, order 1.27"], "charges_e": ["Al +0.54"], "dipole_D": 0.0, "symmetry_number": 6}, "ScCpCl2": {"spin": "singlet", "reacting_bonds": ["Sc–Cl 2.30 Å, order 1.04"], "charges_e": ["Sc +0.54"], "dipole_D": 3.91, "symmetry_number": 1}, "AlCpCl2": {"spin": "singlet", "reacting_bonds": ["Al–C 2.19 Å, order 0.47; summed over that group's 5 donor atoms, 2.18"], "charges_e": ["Al +0.46"], "dipole_D": 4.17, "symmetry_number": 1}}, "reaction_enthalpy_at_298_K_kJ_mol": {"ωB97M-V": 52.9, "PW6B95-D3(BJ)": 47.8, "PBE0-D3(BJ)": 45.0, "r²SCAN-D4": 49.1, "range": "7.9 kJ/mol, 16% of their mean size", "signs": "agree"}, "of_which_zero_point_kJ_mol": -1.3, "ωB97M-V_reaction_free_energy_at_1_bar_kJ_mol": {"100 °C": 40.0, "200 °C": 36.9, "300 °C": 33.9, "400 °C": 30.9}, "paths": [{"whole_spin": "singlet", "tries": 88, "path": "The lowest found. A lower one may exist.", "stages": [{"no_barrier": "On the potential the free reactants can fall together into an intermediate with both the old and the new bonds with no barrier. ωB97X-D3(BJ) single points at 19 places on that approach, from +4 to -99 kJ/mol over those molecules in their lowest spins, show none over 4 kJ/mol, though one between two of them wouldn't show, and that functional and basis tend to bind more than ωB97M-V does."}, {"no_barrier": "On the potential the free products can fall together into an intermediate with both the old and the new bonds with no barrier. ωB97X-D3(BJ) single points at 18 places on that approach, from +4 to -151 kJ/mol over those molecules in their lowest spins, show none over 4 kJ/mol, though one between two of them wouldn't show, and that functional and basis tend to bind more than ωB97M-V does."}], "lowest_complexes_found": [{"what": "the reactants' complex", "enthalpy_over_the_free_reactants_at_298_K_kJ_mol": {"ωB97M-V": -177.6, "PW6B95-D3(BJ)": -182.6, "PBE0-D3(BJ)": -178.0, "r²SCAN-D4": -172.9, "range": "9.7 kJ/mol, 5% of their mean size", "signs": "agree"}, "entropy_at_298_K_J_mol_K": -198.3, "parting": ["Sc–C 2.43 Å, order 0.42; summed over that group's 5 donor atoms, 2.04", "Al–Cl 2.20 Å, order 0.78"], "forming": ["Sc–Cl 2.61 Å, order 0.50", "Al–C 3.86 Å, order 0.00"], "other_bonds_between_the_two": ["Cl–Al 2.20 Å, order 0.78"], "charge_on_the_first_reactants_atoms_e": 0.18}, {"what": "an intermediate with both the old and the new bonds", "enthalpy_over_the_free_reactants_at_298_K_kJ_mol": {"ωB97M-V": -77.5, "PW6B95-D3(BJ)": -76.1, "PBE0-D3(BJ)": -85.6, "r²SCAN-D4": -83.2, "range": "9.5 kJ/mol, 12% of their mean size", "signs": "agree"}, "entropy_at_298_K_J_mol_K": -180.6, "parting": ["Sc–C 2.42 Å, order 0.41; summed over that group's 5 donor atoms, 0.66", "Al–Cl 2.23 Å, order 0.72"], "forming": ["Sc–Cl 2.49 Å, order 0.58", "Al–C 2.04 Å, order 0.70; summed over that group's 5 donor atoms, 0.91"], "charge_on_the_first_reactants_atoms_e": 0.15}]}], "rates": {"no_saddle": "The methods enter only by the reaction's free energy, so their agreement says nothing of the rate's error.", "°C": [100, 200, 300, 400], "log10_rate_constant_cm3_per_molecule_and_s": {"ωB97M-V": [-15.2, -13.7, -12.6, -11.9], "PW6B95-D3(BJ)": [-14.5, -13.1, -12.2, -11.5], "PBE0-D3(BJ)": [-14.1, -12.8, -11.9, -11.3], "r²SCAN-D4": [-14.7, -13.2, -12.3, -11.6], "range": [1.1, 0.9, 0.7, 0.6]}, "ωB97M-V_log10_chance_per_collision": [-5.6, -4.1, -3.1, -2.4], "ωB97M-V_limited_at_300_°C_by": "the products' parting, so this is only a ceiling, and the need to line up can make the real rate far lower"}, "doubts": ["Some of these results are doubtful; see the notes after them."], "notes_on_the_results": {"doubts": ["At 100 °C and 1 bar a complex's free energy in ωB97M-V is 103 kJ/mol under both the free reactants' and the products'. So once collisions have cooled it the pair can be held there, and the products may come far more slowly than this rate, which counts only free reactants."]}, "run_times": ["search over shapes, conformers and spins, with the learned potential OrbMol-v2, 4 runs (4 to 22 atoms): 13 to 123 s each on 4 vCPUs (AMD EPYC).", "ωB97X-D3(BJ) relaxations and vibrations, and single points in four functionals, in PySCF, 3 runs (13 to 22 atoms): 547 to 3,565 s each on 8 vCPUs (AMD EPYC).", "ωB97X-D3(BJ) relaxations and vibrations, and single points in four functionals, in PySCF (4 atoms): 68 s on 4 vCPUs (AMD EPYC).", "search for a reaction's path, with the learned potential OrbMol-v2 (26 atoms): 595 s on 16 vCPUs (Intel Xeon).", "ωB97X-D3(BJ) single points along a path, in PySCF, 2 runs (26 atoms): 1,380 to 1,528 s each on 16 vCPUs (AMD EPYC).", "ωB97X-D3(BJ) relaxation of a complex, its vibrations, and single points in four functionals, in PySCF, 2 runs (26 atoms): 6,956 to 8,602 s each on 16 vCPUs (Intel Xeon)."]}